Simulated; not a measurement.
{"formula": "GaMo4Te4S4", "space_group": "F-43m", "property": "Bader charges", "method": {"name": "r²SCAN, with Bader's analysis of the density", "program": "our DFT code", "known_error": "In our tests on over 100 crystals, our DFT code's and VASP's mean charges of an element differed by 0.01 e in the median, and by about 0.3 e at most, in perchlorates, where our DFT code's match a calculation with all the electrons."}, "notes": ["A Bader charge is not an oxidation state: in a salt it's usually smaller, and in an alloy it also counts how the atoms share the space.", "Our own script averages the atoms' charges, and gives any maximum of the density on a bond between two like atoms of a non-metal or metalloid to those atoms.", "The values leave out spin–orbit coupling.", "The remaining notes are on the crystal's structure and ground state.", "r²SCAN can choose the wrong magnetic order, or give one to a crystal that really has none."], "caution": "The crystal's structure or ground state is in some doubt; see the notes after the results.", "values": {"mean_charges_e": {"Ga": 0.64, "Mo": 1.07, "Te": -0.49, "S": -0.74}, "mean_basin_volumes_Å3": {"Ga": 16.9, "Mo": 14.3, "Te": 31.6, "S": 25.6}}, "structure": {"cell": {"a": 10.658}, "sites": [["Ga", "4a", 0, 0, 0], ["Mo", "16e", 0.4064, 0.4064, 0.4064], ["Te", "16e", 0.137, 0.137, 0.137], ["S", "16e", 0.6237, 0.6237, 0.6237]], "relaxed_in": "r²SCAN", "starting_structure": "a guess, made by putting other elements into another crystal's structure, and relaxing or resizing it with learned potentials"}, "ground_state": {"method": "r²SCAN", "program": "our DFT code", "energy_above_hull_meV_per_atom": 0, "magnetic_order": "ferromagnetic", "kind_of_order_is_decided_in_this_method": false}, "notes_on_the_results": {"notes": ["The remaining notes are on the crystal's structure and ground state.", "The magnetic order is undecided, since no other order was obtained on this structure.", "A distortion to a lower symmetry strains the crystal by up to 0.9% and shifts atoms by up to 0.05 Å, which is averaged out in the structure that is given.", "In r²SCAN, a gap as narrow as this crystal's is often half the real one, or less."]}, "run_times": {"this_property": ["Our DFT code, r²SCAN single point with Bader charges (13 atoms, 128 k-points, spin-polarised): 34 s on 16 vCPUs (AMD EPYC)."]}}